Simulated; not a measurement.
{"title": "Diffusion of Ar through NbAl₃, as an interstitial", "series": ["Ar in intermetallic compounds, between the sites", "Light impurities in NbAl₃, between the sites"], "method": "Plane-wave PAW DFT in VASP 6.6.1, in a neutral periodic cell of the ideal crystal, of fixed size, with no spin–orbit coupling. The supercells have no spin, though PBEsol tested the guest's main structures for a moment. The learned potentials PET-OMat-S 1.0 and PET-MAD-S 1.6 proposed structures and shaped the optimiser's steps, and give none of the values. r²SCAN relaxed them with quicker settings: a coarse 2×2×2 k-mesh, a smearing of 0.2 eV, a cutoff of 400 eV, and softer PAW datasets, some with fewer semicore shells. Those also gave the guest's force constants, by central differences with the host held still. Its final energies are single points at 500 eV, with the recommended or harder datasets, on a 5×5×4 mesh in the coarse mesh's density (Harris's energy), extrapolated from a smearing of 0.1 eV to none. For those each structure was given any symmetry that it had within 0.1 Å, and stretched to those datasets' lattice, which was relaxed at 800 eV. r²SCAN+rVV10, PBEsol and RPBE gave single points at those structures on the coarse mesh, stretched to each one's own lattice (for r²SCAN+rVV10 only to first order, by the pressure), and take r²SCAN's correction for the mesh and its force constants. Each relaxed its own gases and elements.", "search": "Between them the potentials found 29 forms and tried 134 paths. r²SCAN's runs on those that could matter numbered 45 for single points, 9 for relaxations and 11 for searches for saddles. Each new saddle that converged was followed down to its ends. Twenty random cases were searched again, harder and from another seed but with the same potentials. They gave no path that was over 0.02 eV (1%) lower. The guest may push out a host atom that stays near, but the crystal has no other defect. In a real film, grain boundaries are often much faster than the lattice.", "definitions": "A migration barrier is the highest saddle of the lowest path found on which the guest can travel without end in those directions, over its lowest form. Directions are on the conventional cell's three axes. The diffusivity is a lone interstitial's, from harmonic transition-state theory for each hop found, summed over the crystal's network of them. It counts only the guest's own vibrations, and leaves out the host's, tunnelling, recrossing, expansion, melting and changes of phase. The theory fails where a barrier is under a few kT, and an error of 0.1 eV is 0.75 decades at 400 °C. The activation energy and D₀ are those of the tangent to ln D against 1/kT. The permeability is the interstitials' steady flux times a film's thickness, with 1 bar of each named gas on one side and no guest on the other. It assumes a dilute solution, surfaces in equilibrium with the gases, and that no compound of the guest forms, so under a reactive gas it's only a coefficient, to be scaled down to the guest's real activity. A relaxation volume is the defect's swelling of the crystal at a fixed shape: the rise in the cell's pressure times its volume, over the bulk modulus for an even scaling of the perfect crystal. A free crystal's can differ much where the crystal is anisotropic or its atoms shift under pressure, and a small one even in sign. The strain energy is roughly what the even swelling would release, and hasn't been taken off.", "known_errors": "We found no sound measurement for this sort of guest and host, so these values are unchecked. In tests, a still finer mesh moved barriers by up to 0.04 eV (3%) in eight cases, harder datasets at 600 eV by up to 0.01 eV (1%) in six, and a self-consistent density by as much in five. The fine mesh's own correction can be 0.2 eV (about 10%), so the path that the coarse one chose may not be quite the lowest. The cell's size wasn't tested. Relaxation volumes come from the coarse mesh, and were up to 12% off for five interstitials, and probably about 20% for copper's vacancy, though one doubtful test gave 50%. A hop that seemed to lie well under the highest had only one single point, which can miss its top.", "doubts": ["Some of these results are doubtful; see the notes after them."], "host": {"name": "NbAl₃", "structure": "TiAl₃ type", "space_group": "I4/mmm (139)", "r²SCAN lattice constants, Å": [3.831, 3.831, 8.57], "r²SCAN bulk modulus, under a uniform stretch with no relaxation, GPa": 137, "supercell": "108 sites, about 12 Å or more from their images", "formation energy, eV per atom": {"r²SCAN": -0.48, "r²SCAN+rVV10": -0.48, "PBEsol": -0.42, "RPBE": -0.42}, "r²SCAN mean Bader charges, e": {"Nb": -0.7, "Al": 0.23}}, "traps": "In r²SCAN, the Al vacancy binds this guest by 5.38 eV. In r²SCAN, the Nb vacancy binds this guest by 5.19 eV. With vacancies in equilibrium, r²SCAN has at most about 10^-22 of the guests as interstitials at 400 °C. So a measured diffusivity would be that much lower, unless the guest moves faster with vacancies, which wasn't calculated. Such traps lower the effective diffusivity, but not the steady permeation by interstitials.", "values": {"migration barrier within the (0 0 1) plane, eV": {"static": {"r²SCAN": 1.08, "r²SCAN+rVV10": 1.06, "PBEsol": 0.88, "RPBE": 1.09}, "with zero-point energies": {"r²SCAN": 1.07, "r²SCAN+rVV10": 1.06, "PBEsol": 0.88, "RPBE": 1.09}}, "migration barrier in all three dimensions, eV": {"static": {"r²SCAN": 1.4, "r²SCAN+rVV10": 1.4, "PBEsol": 1.18, "RPBE": 1.29}, "with zero-point energies": {"r²SCAN": 1.4, "r²SCAN+rVV10": 1.4, "PBEsol": 1.18, "RPBE": 1.29}}, "agreement": "r²SCAN, r²SCAN+rVV10, PBEsol and RPBE put the lowest static barrier from 0.88 to 1.09 eV, a spread of 19% of r²SCAN's value.", "diffusivity in the fastest direction": {"direction, in r²SCAN at 400 °C": "within the (0 0 1) plane", "log₁₀ D, with D in m²/s": {"100 °C": {"r²SCAN": -20.8, "r²SCAN+rVV10": -20.6, "PBEsol": -18.3, "RPBE": -21.0}, "400 °C": {"r²SCAN": -14.4, "r²SCAN+rVV10": -14.2, "PBEsol": -13.0, "RPBE": -14.5}, "800 °C": {"r²SCAN": -11.5, "r²SCAN+rVV10": -11.4, "PBEsol": -10.6, "RPBE": -11.6}}, "activation energy at 400 °C, eV": {"r²SCAN": 1.06, "r²SCAN+rVV10": 1.04, "PBEsol": 0.87, "RPBE": 1.07}, "log₁₀ D₀ at 400 °C, with D₀ in m²/s": {"r²SCAN": -6.4, "r²SCAN+rVV10": -6.4, "PBEsol": -6.5, "RPBE": -6.5}}, "diffusivity in the slowest direction": {"direction, in r²SCAN at 400 °C": "along [0 0 1]", "log₁₀ D, with D in m²/s": {"100 °C": {"r²SCAN": -25.8, "r²SCAN+rVV10": -25.7, "PBEsol": -22.7, "RPBE": -24.5}, "400 °C": {"r²SCAN": -17.4, "r²SCAN+rVV10": -17.3, "PBEsol": -15.7, "RPBE": -16.9}, "800 °C": {"r²SCAN": -13.6, "r²SCAN+rVV10": -13.5, "PBEsol": -12.5, "RPBE": -13.4}}, "activation energy at 400 °C, eV": {"r²SCAN": 1.38, "r²SCAN+rVV10": 1.38, "PBEsol": 1.15, "RPBE": 1.25}, "log₁₀ D₀ at 400 °C, with D₀ in m²/s": {"r²SCAN": -7.0, "r²SCAN+rVV10": -7.0, "PBEsol": -7.0, "RPBE": -7.5}}, "log₁₀ of the permeability in the fastest direction, in atoms m⁻¹ s⁻¹": {"under Ar": {"100 °C": {"r²SCAN": -142.0, "r²SCAN+rVV10": -140.1, "PBEsol": -131.7, "RPBE": -138.4}, "400 °C": {"r²SCAN": -71.5, "r²SCAN+rVV10": -70.5, "PBEsol": -65.8, "RPBE": -69.5}, "800 °C": {"r²SCAN": -38.8, "r²SCAN+rVV10": -38.1, "PBEsol": -35.2, "RPBE": -37.5}}}}, "the lowest form, in r²SCAN": {"form": "The guest is on a site of Al, 0.1 Å from its centre. Site with no atom of its own within 0.7 Å: Al (3.9 Å from the guest). An atom of Al (4.1 Å from the guest) lies off the sites, or shares one. An atom of Al (4.1 Å from the guest) lies off the sites, or shares one.", "guest's nearest atoms' distances, Å": {"Nb": [2.79, 2.79, 2.94, 2.94], "Al": [2.9, 2.9, 2.93, 2.93, 2.97, 2.97, 2.97, 2.97]}, "guest's Bader charge, e": -0.32, "guest's Bader volume, Å³": 16.1, "quanta of the guest's vibrations, meV": [17, 19, 28], "relaxation volume, Å³": 32.4, "strain energy of the fixed cell, eV": 0.26, "atoms around the guest (x y z from it, Å)": "Nb -1.91 2.03 0.00; Nb -1.91 -2.03 0.00; Al -1.90 0.00 2.19; Al -1.90 0.00 -2.19; Al 1.83 0.00 2.29; Al 1.83 0.00 -2.29; Nb 2.20 1.95 0.00; Nb 2.20 -1.95 0.00; Al 0.07 2.01 2.19; Al 0.07 -2.01 2.19; Al 0.07 -2.01 -2.19; Al 0.07 2.01 -2.19"}, "the highest saddle for travel within the (0 0 1) plane, in r²SCAN": {"on a hop in which": "the guest moves 1.27 Å", "form": "The guest lies 1.34 Å from the nearest site, which is one of Al. Sites with no atom of their own within 0.7 Å: Al (1.3 Å from the guest), Al (1.4 Å from the guest). An atom of Al (2.2 Å from the guest) lies off the sites, or shares one. An atom of Al (2.2 Å from the guest) lies off the sites, or shares one.", "guest's nearest atoms' distances, Å": {"Al": [2.18, 2.18, 2.63], "Nb": [2.57, 2.79]}, "guest's Bader charge, e": -0.59, "guest's Bader volume, Å³": 15.5, "quanta of the guest's vibrations across the path, meV": [22, 41], "relaxation volume, Å³": 30.3, "strain energy of the fixed cell, eV": 0.23, "atoms around the guest (x y z from it, Å)": "Al -1.10 1.87 0.13; Al 1.51 -1.51 0.42; Nb 1.15 1.15 -2.00; Al -0.83 -0.90 -2.33; Nb -0.81 -0.95 2.49; Al -2.75 -0.87 0.25; Al -0.84 -2.84 0.28; Al 1.13 1.06 2.58; Al 3.03 1.03 0.26; Al 1.22 3.02 0.25"}, "the highest saddle for travel in all three dimensions, in r²SCAN": {"on a hop in which": "an atom of Al moves 2.0 Å, an atom of Al moves 1.96 Å, the guest moves 1.32 Å and an atom of Al moves 1.14 Å", "form": "The guest is on a site of Al, 0.63 Å from its centre. Site with no atom of its own within 0.7 Å: Al (3.5 Å from the guest). An atom of Al (2.2 Å from the guest) lies off the sites, or shares one. An atom of Al (4.1 Å from the guest) lies off the sites, or shares one.", "guest's nearest atoms' distances, Å": {"Al": [2.22, 2.55, 2.81, 2.81], "Nb": [2.58, 2.58]}, "guest's Bader charge, e": -0.49, "guest's Bader volume, Å³": 15.3, "quanta of the guest's vibrations, meV": [25, 29, 35], "relaxation volume, Å³": 33.3, "strain energy of the fixed cell, eV": 0.28, "atoms around the guest (x y z from it, Å)": "Al 0.00 -1.05 1.96; Al 0.00 1.56 -2.01; Nb 2.09 1.46 0.35; Nb -2.09 1.46 0.35; Al 2.01 -0.54 -1.88; Al -2.01 -0.54 -1.88; Al 0.00 1.53 2.55; Al 0.00 -2.44 -1.80; Nb 1.93 -2.55 0.42; Nb -1.93 -2.55 0.42; Al 0.00 3.24 0.31; Al -2.25 -0.44 2.52; Al 2.25 -0.44 2.52"}, "path": {"about": "These hops can be repeated without end, with any steps between forms that differ by under 0.35 Å, which are taken to have no barrier and aren't listed. Energies here are r²SCAN's with the quicker settings, which can be 0.1 eV or more off, over form A, which is the lowest. A form with no energy wasn't fully relaxed in DFT, and its shape may be a learned potential's. A is in none of these hops, so the barrier includes their forms' height over it, and reaching them from A may cost more.", "forms": {"A": {"energy, eV": 0.0, "form": "The guest is on a site of Al, 0.1 Å from its centre. Site with no atom of its own within 0.7 Å: Al (3.9 Å from the guest). An atom of Al (4.1 Å from the guest) lies off the sites, or shares one. An atom of Al (4.1 Å from the guest) lies off the sites, or shares one.", "guest's nearest atoms' distances, Å": {"Nb": [2.79, 2.79, 2.94, 2.94], "Al": [2.9, 2.9, 2.93, 2.93, 2.97, 2.97, 2.97, 2.97]}}, "B": {"energy, eV": null, "form": "The guest lies 1.45 Å from the nearest site, which is one of Al. Sites with no atom of their own within 0.7 Å: Al (1.5 Å from the guest), Al (1.5 Å from the guest). An atom of Al (2.2 Å from the guest) lies off the sites, or shares one. An atom of Al (2.3 Å from the guest) lies off the sites, or shares one.", "guest's nearest atoms' distances, Å": {"Al": [2.25, 2.25, 2.78, 2.79, 2.81, 2.81], "Nb": [2.34]}}, "C": {"energy, eV": 0.36, "form": "The guest lies 1.5 Å from the nearest site, which is one of Al. Sites with no atom of their own within 0.7 Å: Al (1.5 Å from the guest), Al (1.5 Å from the guest). An atom of Al (2.3 Å from the guest) lies off the sites, or shares one. An atom of Al (2.3 Å from the guest) lies off the sites, or shares one.", "guest's nearest atoms' distances, Å": {"Al": [2.25, 2.25, 2.71, 2.71, 2.72], "Nb": [2.34]}}}, "hops": [{"from": "B", "to": "B", "top, eV": null, "note": "No saddle was shown to join these forms. The path is a learned potential's or a straight one, which DFT checked only by single points."}, {"from": "C", "to": "C", "in which": "the guest moves 1.27 Å", "top, eV": 1.05}]}, "notes_on_the_results": {"doubts": ["In the lowest interstitial at least one of the host's atoms has left its own site, which may take a high barrier. The values assume that such an atom stays near, though it may go off altogether and leave the guest with a vacancy. By the quicker settings, the guest in the undisturbed crystal lies about 0.5 eV higher, and would have a higher solution energy, a stronger binding to vacancies and perhaps a lower barrier, by up to that much.", "The fixed cell holds 0.26 eV of strain with the lowest interstitial, and in a larger one its energy would probably be lower by half of that or more.", "The fixed cell holds 0.28 eV of strain with the highest saddle of a further direction, and in a larger one its energy would probably be lower by half of that or more.", "At a limiting saddle it's mostly the host's atoms that move, so its prefactor assumes a quantum of 20 meV for them."]}, "run_times": ["a perfect crystal, relaxed in r²SCAN in VASP, 4 runs (1 to 4 atoms): 50 to 892 s each on 32 vCPUs (AMD EPYC).", "a perfect crystal, relaxed in PBEsol in VASP, 3 runs (1 to 4 atoms): 27 to 309 s each on 32 vCPUs (AMD EPYC).", "a perfect crystal, relaxed in RPBE in VASP, 3 runs (1 to 4 atoms): 27 to 471 s each on 32 vCPUs (AMD EPYC, Intel Xeon).", "a perfect crystal, relaxed in r²SCAN+rVV10 in VASP, 3 runs (1 to 4 atoms): 52 to 593 s each on 32 vCPUs (AMD EPYC).", "a reference gas, relaxed in r²SCAN in VASP, with its vibrations (1 atoms): 55 s on 16 vCPUs (AMD EPYC).", "a reference gas, relaxed in PBEsol in VASP, with its vibrations (1 atoms): 25 s on 16 vCPUs (Intel Xeon).", "a reference gas, relaxed in RPBE in VASP, with its vibrations (1 atoms): 31 s on 16 vCPUs (AMD EPYC).", "a reference gas, relaxed in r²SCAN+rVV10 in VASP, with its vibrations (1 atoms): 80 s on 16 vCPUs (Intel Xeon).", "single points in r²SCAN and r²SCAN+rVV10 in VASP, with Bader charges by critic2, and r²SCAN's levels on the fine mesh, 9 runs (108 to 109 atoms): 2,622 to 9,027 s each on 32 vCPUs (AMD EPYC, Intel Xeon).", "a PBEsol single point in VASP, on the coarse mesh, 9 runs (108 to 109 atoms): 289 to 874 s each on 16 vCPUs (AMD EPYC, Intel Xeon).", "a RPBE single point in VASP, on the coarse mesh, 9 runs (108 to 109 atoms): 477 to 849 s each on 16 vCPUs (AMD EPYC, Intel Xeon).", "a search for forms and paths with the learned potential PET-OMat-S 1.0, which only proposes structures (109 atoms): 1,263 s on 8 vCPUs (AMD EPYC).", "a search for forms and paths with the learned potential PET-MAD-S 1.6, which only proposes structures (109 atoms): 981 s on 8 vCPUs (AMD EPYC).", "the choice of the next runs, with any further paths from the learned potential PET-OMat-S 1.0, 12 runs: 2 to 266 s each on 4 vCPUs (AMD EPYC, Intel Xeon).", "a r²SCAN single point in VASP, to screen a proposed structure, 45 runs (109 atoms): 439 to 2,040 s each on 16 vCPUs (AMD EPYC, Intel Xeon).", "a r²SCAN relaxation in VASP, with the guest's force constants, 9 runs (109 atoms): 1,960 to 6,607 s each on 32 vCPUs (AMD EPYC, Intel Xeon).", "a r²SCAN search for a saddle in VASP, with the guest's force constants and a descent to its ends, 9 runs (109 atoms): 1,625 to 10,161 s each on 32 vCPUs (AMD EPYC, Intel Xeon).", "a r²SCAN search for a saddle in VASP, from an elastic band, with the guest's force constants and a descent to its ends, 2 runs (109 atoms): 5,721 to 24,770 s each on 32 vCPUs (AMD EPYC).", "PBEsol single points in VASP, with and without spin, 2 runs (109 atoms): 1,126 to 1,252 s each on 16 vCPUs (AMD EPYC, Intel Xeon)."]}